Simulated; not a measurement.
{"formula": "KTlTe5", "space_group": "Cm", "property": "plasma frequency and Fermi velocity", "method": {"name": "r²SCAN+rVV10", "program": "The DFT code and BoltzTraP2 26.3.1", "known_error": "In our tests on 28 metals, its plasma frequencies missed the measured ones by 13% in the median and were mostly too high, most of all in the magnets Fe and FeSn, at 1.7 and 2.6 times the measured."}, "caution": "Some of these results are doubtful; see the notes after them.", "values": {"plasma_frequency_eV": null, "rms_fermi_velocity_1e5_m_per_s": null, "resistivity_times_mean_free_path_1e-16_ohm_m2": null}, "structure": {"cell": {"a": 11.158, "b": 8.833, "c": 5.655, "beta": 115.95}, "sites": [["K", "2a", 0, 0, 0], ["Tl", "2a", 0.3788, 0, 0.7079], ["Te", "2a", 0.6837, 0, 0.3367], ["Te", "4b", 0.0825, 0.2528, 0.5793], ["Te", "4b", 0.278, 0.2474, 0.1028]], "relaxed_in": "r²SCAN+rVV10", "starting_structure": "a guess, made by putting other elements into another crystal's structure, and relaxing or resizing it with learned potentials"}, "ground_state": {"method": "r²SCAN+rVV10", "program": "dft", "energy_above_hull_meV_per_atom": 6, "magnetic_order": "none"}, "notes_on_the_results": {"notes": ["BoltzTraP2 interpolated the bands from 5369 irreducible k-points. The sums over the Fermi surface are at 300 K, without spin–orbit coupling. The plasma frequency is Drude's, unscreened. All electrons are taken to have one mean free path λ, which isn't calculated. Correlations that make electrons heavier are left out. The figures below failed a check, so they are only a guide, and aren't given as values.", "The plasma frequency is 0.29 eV at 25° from [101], 0.17 along b and 0.11 at 14° from [10−1], with a root mean square of 0.20. The root-mean-square velocity is 2.78 × 10⁵ m/s. On their own k-mesh, these sums have 0.007 states per eV and atom at the Fermi level.", "The resistivity times λ is 2100 × 10⁻¹⁶ Ω m² at 26° from [101], 4500 along b and 8600 at 13° from [10−1], with a harmonic mean of 3700. A product of over 999 isn't given as a value, since it is only rough, and the k-mesh's noise can make it far too low.", "With under 0.02 states per eV and atom at the Fermi level the sums are unsure, since the k-meshes may miss or misjudge such small pockets of carriers. The valence and conduction bands overlap by next to nothing, if at all, so the number of carriers depends strongly on the temperature.", "A plasma frequency under 0.2 eV may be mostly the k-mesh's noise.", "The remaining notes are on the crystal's structure and ground state.", "The ground state's bands, in r²SCAN+rVV10, touch or overlap only slightly, and that functional can close a real gap."]}, "run_times": {"this_property": ["r²SCAN+rVV10 single point with band energies, 10 runs (7 atoms, 96 k-points): from 15 s (bands at 93 k-points) to 2.4 min (bands at 2,684 k-points) on 16 vCPUs, summing to 8.9 min.", "BoltzTraP2, band interpolation and Boltzmann transport, 4 runs (7 atoms, 2 bands): from 3 s (93 irreducible k-points) to 19 s (1,972 irreducible k-points) on 4 vCPUs (AMD EPYC), summing to 30 s.", "BoltzTraP2, band interpolation and Boltzmann transport (7 atoms, 2 bands, 5,369 irreducible k-points): 58 s on 32 vCPUs (AMD EPYC).", "Together these used 2.9 vCPU-hours."]}}